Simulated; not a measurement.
{"series": "Pairs of a vacancy of Hf with a defect on a site of O in polar Hf0.5Zr0.5O2 with its cations ordered, at the charge -3", "what_changes": "the partner", "about": "These values are gathered from the members' own records, and the series may have further members that aren't given here. A pair of members is compared in the methods that have both. The methods disagree on it if two put it in opposite orders, each by more than any stated margin, and it's otherwise too close to tell if one is within that margin. Signs are counted likewise. A percentage is null where the mean size is within the margin. Agreement between methods doesn't show that they're right.", "quantities": [{"quantity": "the relaxation volume with the Fermi level tied to the valence band's edge, in Å³", "methods_and_checks": ["Plane-wave PAW DFT, from supercells' stresses, with each method on its own lattice. Against measurements, and as a share of their mean size, HSE06 missed the volumes of 12 dopants in Si, Ge, GaAs and diamond by 20% on average, the pressure shifts of 16 levels in Si, Ge, GaAs and InP by 19%, and the traceless dipoles of 6 defects in Si and diamond by 26%, with every clear sign right. Most of those levels' shifts are largely the band's own. No other host was checked, and so no oxide or nitride."], "members": [{"member": "F on a site of O", "HSE06": 7.4, "DD-r²SCAN": 7.2, "r²SCAN": 7.0}, {"member": "a vacancy of O", "HSE06": 7.2, "DD-r²SCAN": 7.3, "r²SCAN": 7.1}], "agreement": {"margin": 0.7, "all methods": {"on_each_member's_sign": {"agree": 2, "disagree": 0}, "on_each_pair's_order": {"agree": 0, "disagree": 0, "too_close_to_tell": 1}}, "DD-r²SCAN against HSE06": {"on_each_member's_sign": {"agree": 2, "disagree": 0}, "on_each_pair's_order": {"agree": 0, "disagree": 0, "too_close_to_tell": 1}, "mean_difference": -0.05, "mean_absolute_difference_as_percent_of_the_mean_size": 2.1, "mean_absolute_difference_in_changes_between_members_as_percent_of_their_mean_size": null}, "r²SCAN against HSE06": {"on_each_member's_sign": {"agree": 2, "disagree": 0}, "on_each_pair's_order": {"agree": 0, "disagree": 0, "too_close_to_tell": 1}, "mean_difference": -0.25, "mean_absolute_difference_as_percent_of_the_mean_size": 3.4, "mean_absolute_difference_in_changes_between_members_as_percent_of_their_mean_size": null}}}]}